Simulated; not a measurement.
{"material": "P4₂/mnm RuO₂(110) on I4/mmm Sr₃Ti₂O₇(001)", "family": "metals on semiconductors and insulators", "design": {"substrate": "Sr3Ti2O7", "film": "RuO2", "fit": 1}, "method": "One abrupt interface between two stoichiometric slabs in vacuum, at 0 K, with the film strained to the substrate. Each crystal was relaxed beforehand in r²SCAN+rVV10 in VASP. The learned potential PET-MAD ranked its faces and endings, and with D3 chose the arrangement, and but for a ferromagnet set the film's thinning and inner displacements and each slab's far face, which DFT holds as they are. r²SCAN+rVV10 in our DFT code (PAW, 480 eV, dipole correction) relaxed up to 6 Å on each side of the interface, and the same atoms of each slab alone, for up to three pairs of endings. The values are those of the pair with the highest work of separation less what its two cuts cost in the potential. Band edges are those of the unstrained bulk crystals in HSE06, plus any spin–orbit shift from r²SCAN in VASP, lined up by the atoms' potentials in each slab's middle, and followed to the interface along any field there.", "check_against_measurements": {"summary": "The barriers were compared with published measurements on 249 pairs, whatever face was measured and with a pair's two barriers related by its measured gap, and were 0.45 eV off for electrons and 0.53 for holes (root mean square), with the largest misses on wide gaps. Their differences between two substrates under one metal beat predicting none, though for electrons only narrowly without the gaps of over 5 eV, but those between two metals on one substrate didn't: they were 0.44 eV off against 0.38, though 70% of those measured at 0.2 eV or more had the right sign. The works were compared with those of 62 pairs, mostly from liquid drops on ceramics or glass and then raised by 28% (the median by which the solid metals' calculated surface energies exceed their liquids' measured surface tensions), and were 0.76 J/m² too high on average, most of all on nitrides, SiC and diamond, and their differences were worse than predicting none (1.04 against 0.54 J/m²). The dipole is unchecked. Where two metals' barriers were calculated to differ by 0.65 eV or more, the measured difference was typically a third of that, so a ranking of metals is the calculation's, and may not hold in real contacts. The 25 electron barriers that were calculated at 0.6 eV or less, with 1.5 eV or more for holes, were 0.5 eV too low on average. About a fifth of the library was added after this comparison: most of its magnets, ordered alloys and semimetals, every crystal of over 24 atoms, and those with Pr, Nd or a noble gas. Eleven electron barriers with those metals, seven of them Cr's, were then 0.77 eV off, or 0.43 without Cr on BN, which was 2.2 eV too low. Three more were stopped unfinished.", "properties": {"electron barrier": {"bar": "missed, with an error in a change of substrate of 0.63 eV, against a bar of 0.40 and 1.31 for predicting no change", "least_change_taken_as_resolved": "0.65 eV"}, "hole barrier": {"bar": "missed, with an error in a change of substrate of 0.80 eV, against a bar of 0.40 and 1.71 for predicting no change", "least_change_taken_as_resolved": "0.8 eV"}}, "failed": {"a barrier's change between two metals on one substrate": "an error of 0.44 eV, against a bar of 0.40 and 0.38 for predicting no change", "work of separation": "an error in a change of 1.04 J/m², against a bar of 0.45 and 0.54 for predicting no change"}}, "warnings": ["Nothing tests whether the two crystals would react, or whether this interface could be grown. Other faces, endings or oxygen contents can give very different values."], "substrate": {"formula": "Sr3Ti2O7", "space_group": "I4/mmm", "lattice_lengths_A": [3.896, 3.896, 20.329], "face": "(001)", "cells_in_the_ending": 1, "outer_planes_before_relaxing": "SrO, TiO₂ at 2.0 Å", "hse06_gap_eV": 3.45, "spin_orbit_coupling_included": true, "bare_ionisation_energy_eV": 4.75, "bare_electron_affinity_eV": 1.3}, "film": {"formula": "RuO2", "space_group": "P4_2/mnm", "lattice_lengths_A": [4.469, 4.469, 3.11], "face": "(110)", "cells_in_the_ending": 1, "outer_planes_before_relaxing": "O, Ru₂O₂ at 1.2 Å, O at 2.5 Å", "bare_work_function_eV": 5.51}, "fit": "4 cells of RuO₂(110) on 5 of Sr₃Ti₂O₇(001), with [1-1-2] along [2-10], in 75.9 Å² and 216 atoms; the film is strained by −1.0% and −2.5% in the plane and +0.7% along its normal", "values": {"electron_barrier_eV": 2.12, "hole_barrier_eV": 1.33, "work_of_separation_J_per_m2": 1.06, "shortest_distance_across_A": 1.85, "interface_dipole_eV": 2.09}, "standard_errors": {}, "definitions": {"electron_barrier_eV": "The substrate's conduction edge less the Fermi level.", "hole_barrier_eV": "The Fermi level less the substrate's valence edge.", "work_of_separation_J_per_m2": "The energy to part the interface into two relaxed slabs, with the film still strained.", "shortest_distance_across_A": "The shortest distance between an atom of the substrate and one of the film.", "interface_dipole_eV": "How far joining raises the film's levels against the substrate's, from where a common vacuum level puts them."}, "search": ["the learned potential PET-MAD, with D3's dispersion, relaxed 32 placings, and has a work of separation of 0.97 J/m² for this one", "Sr₃Ti₂O₇ ends, before relaxing and in one cell of its face, in SrO, TiO₂ at 2.0 Å", "RuO₂ ends, before relaxing and in one cell of its face, in O, Ru₂O₂ at 1.2 Å, O at 2.5 Å"], "other_endings": [], "bonding": "shortest distance across 1.85 Å (Ru–O, the film's atom first); contacts within 1.17 times their covalent radii and 0.7 Å of both atoms' shortest: Ru–O 1.3 per nm² at 1.85 Å, O–Sr 7.9 per nm² at 2.51–2.67 Å, Ru–Sr 1.3 per nm² at 3.54 Å", "structure": {"cell_A": [[3.896, 7.792, 0.0], [-7.792, 3.896, 0.0], [0.0, 0.0, 46.08]], "symbols": "O Sr Ti O O Sr O O O Ti Sr O O Sr Ti O O Sr O O O Ti Sr O O Sr Ti O O Sr O O O Ti Sr O O Sr Ti O O Sr O O O Ti Sr O O Sr Ti O O Sr O O O Ti Sr O O Sr Ti O O Sr O O O Ti Sr O O Sr Ti O O Sr O O O Ti Sr O O Sr Ti O O Sr O O O Ti Sr O O Sr Ti O O Sr O O O Ti Sr O O Sr Ti O O Sr O O O Ti Sr O O Ru Ru O O O O Ru Ru O O O O Ru Ru O O O O Ru Ru O O O O Ru Ru O O O O Ru Ru O O O O Ru Ru O O O O Ru Ru O O O O Ru Ru O O O O Ru Ru O O O O Ru Ru O O O O Ru Ru O O O O Ru Ru O O O O Ru Ru O O O O Ru Ru O O O O Ru Ru O O O", "substrate_atoms": 120, "positions_from_the_learned_potential_A": [[-0.0, 7.79, 7.12], [-1.94, 5.85, 7.32], [-3.89, 3.9, 9.02], [-0.0, 5.84, 9.06], [-1.95, 7.79, 9.06], [-1.94, 5.85, 11.05], [-3.9, 3.89, 11.03], [-3.9, 5.84, 12.97], [-1.95, 3.9, 12.97], [-3.9, 3.9, 13.0], [-1.95, 5.84, 14.77], [-3.9, 3.9, 14.96], [-1.95, 5.84, 17.24], [-3.9, 3.9, 17.43], [-1.95, 5.84, 19.2], [-1.95, 7.79, 19.23], [-0.0, 5.84, 19.23], [-3.91, 3.9, 21.21], [-2.02, 5.87, 21.14], [-1.95, 3.92, 23.11], [-3.89, 5.84, 23.27], [-1.92, 5.87, 23.21], [-3.94, 3.96, 24.99], [-1.67, 5.91, 25.07], [-3.9, 3.89, 7.12], [-1.94, 9.74, 7.32], [-3.89, 7.79, 9.02], [-0.0, 9.74, 9.06], [-5.85, 3.89, 9.06], [-1.94, 9.74, 11.05], [-3.9, 7.79, 11.03], [-3.9, 9.74, 12.97], [-1.95, 7.79, 12.97], [-3.9, 7.79, 13.0], [-1.95, 9.74, 14.77], [-3.9, 7.79, 14.96], [-1.95, 9.74, 17.24], [-3.9, 7.79, 17.43], [-1.95, 9.74, 19.2], [-5.84, 3.9, 19.23], [-0.0, 9.74, 19.23], [-3.89, 7.78, 21.21], [-1.94, 9.74, 21.18], [-1.95, 7.81, 23.15], [-3.89, 9.74, 23.2], [-1.96, 9.74, 23.28], [-3.92, 7.73, 24.98], [-1.95, 9.75, 25.21], [-3.9, 7.79, 7.12], [-5.84, 5.85, 7.32], [-7.79, 3.9, 9.02], [-3.9, 5.84, 9.06], [1.95, 3.89, 9.06], [-5.84, 5.85, 11.05], [3.89, 7.79, 11.03], [0.0, 1.95, 12.97], [-5.84, 3.9, 12.97], [0.0, 0.0, 13.0], [-5.84, 5.84, 14.77], [-7.79, 3.9, 14.96], [-5.84, 5.84, 17.24], [0.0, 0.0, 17.43], [-5.84, 5.84, 19.2], [1.95, 3.9, 19.23], [-3.9, 5.84, 19.23], [-3.89, 11.66, 21.2], [-5.77, 5.82, 21.14], [-5.84, 3.88, 23.15], [0.01, 1.96, 22.91], [-5.9, 5.82, 23.19], [3.77, 7.76, 25.01], [-6.1, 5.79, 25.06], [3.89, 7.79, 7.12], [1.96, 5.85, 7.32], [0.01, 3.9, 9.02], [-3.9, 9.74, 9.06], [1.95, 7.79, 9.06], [1.95, 5.85, 11.05], [-0.0, 3.89, 11.03], [0.0, 5.84, 12.97], [-5.84, 7.79, 12.97], [0.0, 3.9, 13.0], [1.95, 5.84, 14.77], [0.0, 3.9, 14.96], [1.95, 5.84, 17.24], [0.0, 3.9, 17.43], [1.95, 5.84, 19.2], [1.95, 7.79, 19.23], [-3.9, 9.74, 19.23], [-0.01, 3.9, 21.17], [2.01, 5.83, 21.11], [-5.83, 7.77, 23.1], [-0.0, 5.83, 22.92], [1.91, 5.84, 23.15], [-0.01, 3.89, 24.87], [1.73, 5.84, 24.94], [-0.0, 3.89, 7.12], [-1.94, 1.95, 7.32], [0.01, 7.79, 9.02], [-0.0, 1.95, 9.06], [-1.95, 3.89, 9.06], [-1.94, 1.95, 11.05], [-0.0, 7.79, 11.03], [-3.9, 1.95, 12.97], [1.95, 7.79, 12.97], [0.0, 7.79, 13.0], [-1.95, 1.95, 14.77], [0.0, 7.79, 14.96], [-1.95, 1.95, 17.24], [0.0, 7.79, 17.43], [-1.95, 1.95, 19.2], [-1.95, 3.9, 19.23], [-0.0, 1.95, 19.23], [-0.02, 7.82, 21.2], [-2.01, 1.97, 21.11], [1.95, 7.79, 23.07], [-3.89, 1.95, 23.21], [-1.95, 1.96, 23.16], [0.11, 7.82, 25.02], [-1.71, 1.95, 24.95], [-6.83, 4.85, 38.96], [-3.92, 5.82, 37.66], [-6.35, 3.39, 37.84], [-4.54, 3.99, 37.8], [-2.31, 4.73, 37.81], [-6.84, 4.85, 36.55], [-3.91, 5.83, 35.79], [-6.83, 4.85, 34.6], [-3.42, 4.36, 34.56], [-1.63, 4.97, 34.58], [-5.22, 3.77, 34.59], [-3.91, 5.83, 33.33], [-6.83, 4.85, 32.64], [-3.91, 5.83, 31.4], [-6.34, 3.38, 31.39], [-4.55, 3.99, 31.4], [-2.3, 4.74, 31.4], [-6.84, 4.84, 30.18], [-3.91, 5.83, 29.48], [-6.83, 4.87, 28.3], [-3.43, 4.37, 28.22], [-1.62, 4.95, 28.23], [-5.24, 3.78, 28.17], [-3.9, 5.83, 27.01], [-1.96, 9.72, 38.96], [-2.94, 2.9, 37.66], [-1.48, 8.26, 37.84], [0.33, 8.86, 37.8], [-1.34, 1.81, 37.81], [-1.97, 9.72, 36.55], [-2.93, 2.91, 35.79], [-1.96, 9.72, 34.6], [-2.45, 1.44, 34.56], [-0.65, 2.04, 34.58], [-0.35, 8.64, 34.59], [-2.94, 2.9, 33.33], [-1.96, 9.72, 32.64], [-2.94, 2.9, 31.39], [-1.48, 8.27, 31.39], [0.32, 8.86, 31.4], [-1.32, 1.82, 31.4], [-1.96, 9.72, 30.11], [-2.95, 2.89, 29.46], [-1.96, 9.72, 28.19], [-2.46, 1.44, 28.17], [-0.65, 2.05, 28.19], [-0.36, 8.61, 28.11], [-3.0, 2.91, 27.05], [-0.99, 6.8, 38.96], [1.93, 7.77, 37.66], [-0.51, 5.34, 37.84], [1.3, 5.94, 37.8], [-4.26, 10.58, 37.81], [-0.99, 6.8, 36.55], [1.94, 7.78, 35.79], [-0.99, 6.8, 34.6], [2.42, 6.31, 34.56], [-3.58, 10.81, 34.58], [0.62, 5.71, 34.59], [1.93, 7.77, 33.33], [-0.99, 6.8, 32.64], [1.93, 7.77, 31.38], [-0.5, 5.34, 31.42], [1.3, 5.94, 31.4], [-4.24, 10.59, 31.39], [-0.97, 6.81, 30.17], [1.93, 7.77, 29.44], [-1.0, 6.78, 28.29], [2.42, 6.32, 28.17], [-3.57, 10.83, 28.13], [0.62, 5.7, 28.17], [1.94, 7.78, 26.96], [-0.01, 3.88, 38.96], [-4.89, 8.74, 37.66], [0.47, 2.42, 37.84], [-5.52, 6.91, 37.8], [-3.29, 7.66, 37.81], [-0.02, 3.87, 36.55], [-4.88, 8.75, 35.79], [-0.02, 3.88, 34.6], [-4.4, 7.29, 34.56], [-2.6, 7.89, 34.58], [-6.19, 6.69, 34.59], [-4.88, 8.75, 33.33], [-0.01, 3.88, 32.64], [-4.88, 8.75, 31.39], [0.48, 2.41, 31.42], [-5.52, 6.91, 31.41], [-3.27, 7.67, 31.4], [-0.01, 3.88, 30.21], [-4.88, 8.76, 29.46], [-0.02, 3.88, 28.34], [-4.39, 7.28, 28.22], [-2.58, 7.88, 28.18], [-6.2, 6.7, 28.22], [-4.82, 8.75, 27.06]], "relaxed_positions_A": [[-0.0, 7.79, 7.12], [-1.94, 5.85, 7.32], [-3.89, 3.9, 9.02], [-0.0, 5.84, 9.06], [-1.95, 7.79, 9.06], [-1.94, 5.85, 11.05], [-3.9, 3.89, 11.03], [-3.9, 5.84, 12.97], [-1.95, 3.9, 12.97], [-3.9, 3.9, 13.0], [-1.95, 5.84, 14.77], [-3.9, 3.9, 14.96], [-1.95, 5.84, 17.24], [-3.9, 3.9, 17.43], [-1.95, 5.84, 19.2], [-1.95, 7.79, 19.23], [0.0, 5.84, 19.23], [-3.83, 3.97, 21.19], [-2.02, 5.92, 21.18], [-1.97, 3.93, 23.11], [-3.9, 5.85, 23.28], [-1.9, 5.87, 23.23], [-3.85, 3.98, 25.04], [-1.68, 5.85, 25.09], [-3.9, 3.89, 7.12], [-1.94, 9.74, 7.32], [-3.89, 7.79, 9.02], [-0.0, 9.74, 9.06], [-5.85, 3.89, 9.06], [-1.94, 9.74, 11.05], [-3.9, 7.79, 11.03], [-3.9, 9.74, 12.97], [-1.95, 7.79, 12.97], [-3.9, 7.79, 13.0], [-1.95, 9.74, 14.77], [-3.9, 7.79, 14.96], [-1.95, 9.74, 17.24], [-3.9, 7.79, 17.43], [-1.95, 9.74, 19.2], [-5.84, 3.9, 19.23], [0.0, 9.74, 19.23], [-3.96, 7.72, 21.19], [-1.94, 9.74, 21.22], [-1.94, 7.85, 23.31], [-3.84, 9.74, 23.36], [-1.95, 9.74, 23.01], [-3.93, 7.72, 25.04], [-1.98, 9.72, 26.18], [-3.9, 7.79, 7.12], [-5.84, 5.85, 7.32], [-7.79, 3.9, 9.02], [-3.9, 5.84, 9.06], [1.95, 3.89, 9.06], [-5.84, 5.85, 11.05], [3.89, 7.79, 11.03], [0.0, 1.95, 12.97], [-5.84, 3.9, 12.97], [0.0, 0.0, 13.0], [-5.84, 5.84, 14.77], [-7.79, 3.9, 14.96], [-5.84, 5.84, 17.24], [0.0, 0.0, 17.43], [-5.84, 5.84, 19.2], [1.95, 3.9, 19.23], [-3.9, 5.84, 19.23], [-3.95, 11.74, 21.18], [-5.78, 5.77, 21.18], [-5.85, 3.83, 23.31], [-0.01, 1.96, 22.95], [-5.89, 5.82, 23.24], [3.75, 7.8, 25.07], [-6.12, 5.84, 25.08], [3.89, 7.79, 7.12], [1.96, 5.85, 7.32], [0.01, 3.9, 9.02], [-3.9, 9.74, 9.06], [1.95, 7.79, 9.06], [1.95, 5.85, 11.05], [-0.0, 3.89, 11.03], [0.0, 5.84, 12.97], [-5.84, 7.79, 12.97], [0.0, 3.9, 13.0], [1.95, 5.84, 14.77], [0.0, 3.9, 14.96], [1.95, 5.84, 17.24], [0.0, 3.9, 17.43], [1.95, 5.84, 19.2], [1.95, 7.79, 19.23], [-3.9, 9.74, 19.23], [0.0, 3.9, 21.18], [2.04, 5.85, 21.15], [-5.82, 7.76, 23.1], [0.01, 5.83, 22.95], [1.95, 5.83, 23.19], [0.01, 3.9, 24.9], [1.74, 5.81, 24.98], [-0.0, 3.89, 7.12], [-1.94, 1.95, 7.32], [0.01, 7.79, 9.02], [-0.0, 1.95, 9.06], [-1.95, 3.89, 9.06], [-1.94, 1.95, 11.05], [-0.0, 7.79, 11.03], [-3.9, 1.95, 12.97], [1.95, 7.79, 12.97], [0.0, 7.79, 13.0], [-1.95, 1.95, 14.77], [0.0, 7.79, 14.96], [-1.95, 1.95, 17.24], [0.0, 7.79, 17.43], [-1.95, 1.95, 19.2], [-1.95, 3.9, 19.23], [0.0, 1.95, 19.23], [0.05, 7.74, 21.18], [-2.04, 1.95, 21.15], [1.95, 7.79, 23.12], [-3.95, 1.95, 23.37], [-1.94, 1.96, 23.19], [0.14, 7.77, 25.07], [-1.73, 1.99, 24.99], [-6.84, 4.85, 39.03], [-3.92, 5.82, 37.73], [-6.36, 3.39, 37.91], [-4.55, 3.99, 37.87], [-2.32, 4.73, 37.88], [-6.85, 4.85, 36.61], [-3.91, 5.83, 35.85], [-6.84, 4.85, 34.67], [-3.43, 4.36, 34.63], [-1.63, 4.96, 34.65], [-5.23, 3.77, 34.65], [-3.92, 5.83, 33.4], [-6.84, 4.85, 32.71], [-3.91, 5.83, 31.49], [-6.34, 3.36, 31.45], [-4.56, 3.98, 31.47], [-2.29, 4.75, 31.47], [-6.85, 4.83, 30.26], [-3.92, 5.83, 29.6], [-6.83, 4.86, 28.4], [-3.45, 4.44, 28.27], [-1.63, 4.97, 28.32], [-5.24, 3.78, 28.22], [-3.91, 5.83, 26.94], [-1.97, 9.72, 39.03], [-2.95, 2.9, 37.73], [-1.49, 8.26, 37.91], [0.32, 8.86, 37.87], [-1.34, 1.81, 37.88], [-1.98, 9.72, 36.61], [-2.94, 2.9, 35.85], [-1.97, 9.72, 34.67], [-2.46, 1.44, 34.63], [-0.66, 2.04, 34.65], [-0.36, 8.64, 34.65], [-2.94, 2.9, 33.4], [-1.97, 9.72, 32.71], [-2.94, 2.91, 31.44], [-1.49, 8.29, 31.44], [0.31, 8.87, 31.44], [-1.33, 1.82, 31.45], [-1.97, 9.72, 30.12], [-2.95, 2.9, 29.51], [-1.97, 9.72, 28.04], [-2.45, 1.45, 28.24], [-0.65, 2.05, 28.27], [-0.36, 8.62, 28.17], [-2.97, 2.96, 27.16], [-0.99, 6.8, 39.03], [1.92, 7.77, 37.73], [-0.51, 5.34, 37.91], [1.29, 5.94, 37.87], [-4.27, 10.58, 37.88], [-1.0, 6.8, 36.61], [1.93, 7.77, 35.85], [-1.0, 6.8, 34.67], [2.41, 6.31, 34.63], [-3.58, 10.81, 34.65], [0.62, 5.71, 34.65], [1.93, 7.77, 33.4], [-0.99, 6.8, 32.71], [1.93, 7.77, 31.44], [-0.5, 5.35, 31.5], [1.29, 5.94, 31.45], [-4.25, 10.58, 31.44], [-0.97, 6.82, 30.26], [1.93, 7.77, 29.5], [-1.01, 6.79, 28.4], [2.41, 6.3, 28.24], [-3.58, 10.82, 28.18], [0.61, 5.7, 28.25], [1.94, 7.78, 27.01], [-0.02, 3.88, 39.03], [-4.9, 8.74, 37.73], [0.46, 2.42, 37.91], [-5.52, 6.91, 37.87], [-3.29, 7.65, 37.88], [-0.03, 3.87, 36.61], [-4.89, 8.75, 35.85], [-0.02, 3.88, 34.67], [-4.4, 7.29, 34.63], [-2.61, 7.89, 34.65], [-6.2, 6.69, 34.65], [-4.89, 8.75, 33.4], [-0.02, 3.88, 32.71], [-4.89, 8.74, 31.44], [0.47, 2.41, 31.5], [-5.53, 6.91, 31.48], [-3.27, 7.67, 31.46], [-0.02, 3.88, 30.29], [-4.89, 8.74, 29.5], [-0.02, 3.88, 28.43], [-4.39, 7.21, 28.27], [-2.59, 7.87, 28.23], [-6.21, 6.68, 28.32], [-4.87, 8.69, 27.16]], "largest_force_eV_per_A": 0.13}, "notes_on_the_results": {"known_limit": "The crystals have begun to react or mix, which the values include, where atoms have lost at least half of their shortest bonds to their own crystal and are bonded to the other: 1 O of Sr₃Ti₂O₇ (from Ti to Ru). Against measurements of liquid metals on crystals with a gap, this method's works of separation did worse than predicting no change. They are those of ideal, clean faces, and can be many times the measured ones, above all on diamond, SiC and nitrides. Our DFT code often warns that a k-mesh, which is shifted off Γ, lacks the crystal's symmetry. For 107 bulk crystals with that warning, the HSE06 gaps were within 0.1 eV of VASP's. Its effect on the slabs is untested."}, "run_times": ["structure search with the learned potential PET-MAD and D3 (216 atoms): 436 s on 16 vCPUs (AMD EPYC).", "r²SCAN+rVV10 potentials and edges of a bulk crystal in our DFT code (12 atoms): 9 s on 16 vCPUs (AMD EPYC).", "HSE06 band edges of a bulk crystal in our DFT code (12 atoms): 14 s on 16 vCPUs (AMD EPYC).", "r²SCAN+rVV10 relaxation of a slab in our DFT code, 3 runs (96 to 216 atoms): 88 to 902 s each on 16 vCPUs (AMD EPYC, Intel Xeon).", "r²SCAN+rVV10 single point of a slab in our DFT code (216 atoms): 286 s on 60 vCPUs (AMD EPYC).", "r²SCAN+rVV10 single point of a slab in our DFT code, 2 runs (96 to 120 atoms): 154 to 167 s each on 16 vCPUs (AMD EPYC, Intel Xeon)."]}